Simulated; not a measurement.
{"formula": "FrCrTe2", "space_group": "R3m", "property": "relaxed structure and formation energy", "method": {"name": "r²SCAN+rVV10", "program": "dft", "known_error": "On compounds with a large volume per atom in our tests, it missed measured formation enthalpies by 0.06 eV per atom and volumes by 1.7% on average."}, "notes": ["DFT took every step of the relaxation. No distortion of lower symmetry was looked for, except any that an order of spins or orbitals brings, so the crystal may be unstable against one.", "The values with spin–orbit coupling rest on a further run, with no atom moved and the spins started along c. All the others leave it out.", "The hull is built from a list of measured and predicted phases of these elements, in the same method. Most of those were relaxed by a learned potential and then loosely by DFT, which in a few left the potential's cell as it was.", "A label such as Te1 counts that element's sites, in the structure's order.", "Our list of phases has no other structure of this formula, so none was compared.", "Nearly all the compounds of Fr from which the hull is built are copies of like elements' compounds, so a missing competing phase is likelier than usual.", "Francium has no stable isotope, so this crystal is radioactive.", "Its gap is called direct or indirect in the zone of the magnetic cell, which is twice as large as the crystal's primitive cell and folds its bands.", "Without a U, the gap in r²SCAN+rVV10 of a compound with moments on an open d shell can be several times too narrow.", "With spin–orbit coupling a gap in r²SCAN+rVV10 is usually too narrow, so it needn't be nearer the real one than the gap without.", "r²SCAN+rVV10 can choose the wrong magnetic order, or give one to a crystal that really has none."], "caution": "Some of these results are doubtful; see the notes after them.", "values": {"formation_energy_eV_per_atom": -0.761, "energy_above_hull_meV_per_atom": 0, "band_gap_eV": 0.83, "gap_is_direct": false, "least_direct_gap_eV": 1.26, "density_g_per_cm3": 6.68, "volume_Å3_per_atom": 32.94, "magnetic_order": "antiferromagnetic", "kind_of_order_is_decided_in_this_method": false, "net_moment_μB_per_formula_unit": 0.0, "formation_energy_with_spin_orbit_eV_per_atom": -0.759, "band_gap_with_spin_orbit_eV": 0.51, "dimensions_of_bonding": 3, "is_polar": true, "nearest_neighbours_Å": {"Cr–Te": 2.79, "Fr–Te": 3.79}, "neighbours": {"Fr": "6 Te (3 at 3.79 and 3 at 3.83 Å) [distorted FrTe₆ trigonal prism]", "Cr": "6 Te (3 at 2.79 and 3 at 2.80 Å) [CrTe₆ octahedron, angles 84 to 97°]", "Te1": "3 Cr at 2.79 Å and 3 Fr at 3.79 Å", "Te2": "3 Cr at 2.80 Å and 3 Fr at 3.83 Å"}, "lowest_mixture_of_other_formulas": [{"formula": "FrCr5Te8", "space_group": "C2/m", "share_of_atoms": 0.7, "formation_energy_eV_per_atom": -0.582, "structure_is_by_analogy": true}, {"formula": "Fr2Te", "space_group": "Pnma", "share_of_atoms": 0.3, "formation_energy_eV_per_atom": -1.177, "structure_is_by_analogy": true}], "energy_above_that_mixture_meV_per_atom": 0}, "structure": {"cell": {"a": 4.174, "c": 26.199}, "sites": [["Fr", "3a", 0, 0, 0], ["Cr", "3a", 0, 0, 0.1679], ["Te", "3a", 0, 0, 0.5552], ["Te", "3a", 0, 0, 0.7801]], "relaxed_in": "r²SCAN+rVV10", "before_relaxation": {"source": "a guess, made by putting other elements into another crystal's structure, with its cell estimated from like compounds, by learned potentials and a fit to DFT's volumes", "space_group": "R3m", "cell": {"a": 4.249, "c": 25.996}, "sites": [["Fr", "3a", 0, 0, 0], ["Cr", "3a", 0, 0, 0.1679], ["Te", "3a", 0, 0, 0.5556], ["Te", "3a", 0, 0, 0.7795]]}}, "notes_on_the_results": {"notes": ["Through its 6 Te, Cr shares edges with 6 Cr. That count leaves out Fr.", "The formation energy is relative to bcc Fr (a calculated form, as the solid has never been made), antiferromagnetic bcc Cr and trigonal Te.", "The relaxed crystal is itself among the listed phases, one built by analogy with a form of CsCrTe₂.", "The magnetic order is undecided, since the lowest states are too close to rank with confidence.", "The gap depends on the order: in r²SCAN+rVV10 and on the same k-points, another state, with a net moment of 3.0 μB per formula unit, has a gap that is 0.10 eV narrower."]}, "run_times": {"relaxation_and_ground_state": ["r²SCAN+rVV10 single point, 11 runs (spin-polarised): from 10 s (4 atoms, 98 k-points, light settings) to 4.2 min (8 atoms, 196 k-points) on 4 vCPUs, summing to 10 min.", "r²SCAN+rVV10 single point, 3 runs (16 atoms, spin-polarised, light settings): from 23 s (49 k-points) to 83 s (64 k-points) on 16 vCPUs (Intel Xeon), summing to 2.3 min.", "r²SCAN+rVV10 relaxation (4 atoms, 196 k-points, spin-polarised, 5 steps): 5.2 min on 4 vCPUs (Intel Xeon).", "r²SCAN+rVV10 single point with band energies, 3 runs (8 atoms, 196 k-points, spin-polarised): from 35 s (bands at 43 k-points) to 61 s (bands at 31 k-points) on 16 vCPUs (Intel Xeon), summing to 2.5 min.", "r²SCAN+rVV10 single point with band energies (8 atoms, 49 k-points, bands at 12 k-points, spin-polarised): 97 s on 4 vCPUs (Intel Xeon).", "r²SCAN+rVV10+SOC single point with band energies, 2 runs (8 atoms, 49 k-points): 1.8 min (bands at 12 k-points) and 6.2 min (with a search for the band edges over many further k-points) on 16 vCPUs (Intel Xeon).", "Together these used 4.5 vCPU-hours."]}}